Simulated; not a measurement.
{"material": "P6/mmm AlB₂(10-11) on Pca2₁ HfO₂(110)", "family": "metals on semiconductors and insulators", "design": {"substrate": "HfO2 Pca2_1", "film": "AlB2", "fit": 1}, "method": "One abrupt interface between two stoichiometric slabs in vacuum, at 0 K, with the film strained to the substrate. Indices are on the axes of each space group's standard setting. Each crystal was relaxed beforehand in r²SCAN+rVV10 in VASP. The learned potential PET-MAD ranked its faces and endings, and with D3 chose the arrangement, and but for magnetic metals and some other magnets set the film's thinning and inner displacements and each slab's far face, which DFT holds as they are. r²SCAN+rVV10 in our DFT code (PAW, 480 eV, dipole correction) relaxed up to 6 Å on each side of the interface, and the same atoms of each slab alone, for up to three pairs of endings. The values are those of the pair with the highest work of separation less the cost of its two cuts, which is the potential's less what the bare slabs gain in DFT. Band edges are those of the unstrained bulk crystals in HSE06, plus any spin–orbit shift from r²SCAN in VASP, lined up by the atoms' potentials in each slab's middle, and followed to the interface along any field there.", "check_against_measurements": {"summary": "The barriers were compared with published measurements on 249 pairs, whatever face was measured and with a pair's two barriers related by its measured gap, and were 0.45 eV off for electrons and 0.53 for holes (root mean square), with the largest misses on wide gaps. Their differences between two substrates under one metal beat predicting none, though for electrons only narrowly without the gaps of over 5 eV, but those between two metals on one substrate didn't: they were 0.44 eV off against 0.38, though 70% of those measured at 0.2 eV or more had the right sign. The works were compared with those of 62 pairs, mostly from liquid drops on ceramics or glass and then raised by 28% (the median by which the solid metals' calculated surface energies exceed their liquids' measured surface tensions), and were 0.76 J/m² too high on average, most of all on nitrides, SiC and diamond, and their differences were worse than predicting none (1.04 against 0.54 J/m²). The dipole is unchecked. Where two metals' barriers were calculated to differ by 0.65 eV or more, the measured difference was typically a third of that, so a ranking of metals is the calculation's, and may not hold in real contacts. The 25 electron barriers that were calculated at 0.6 eV or less, with 1.5 eV or more for holes, were 0.5 eV too low on average. About a fifth of the library was added after this comparison: most of its magnets, ordered alloys and semimetals, every crystal of over 24 atoms, and those with Pr, Nd or a noble gas. Eleven electron barriers with those metals, seven of them Cr's, were then 0.77 eV off, or 0.43 without Cr on BN, which was 2.2 eV too low. Three more were stopped unfinished.", "properties": {"electron barrier": {"bar": "missed, with an error in a change of substrate of 0.63 eV, against a bar of 0.40 and 1.31 for predicting no change", "least_change_taken_as_resolved": "0.65 eV"}, "hole barrier": {"bar": "missed, with an error in a change of substrate of 0.80 eV, against a bar of 0.40 and 1.71 for predicting no change", "least_change_taken_as_resolved": "0.8 eV"}}, "failed": {"a barrier's change between two metals on one substrate": "an error of 0.44 eV, against a bar of 0.40 and 0.38 for predicting no change", "work of separation": "an error in a change of 1.04 J/m², against a bar of 0.45 and 0.54 for predicting no change"}}, "known_limit": "Against measurements of liquid metals on crystals with a gap, this method's works of separation did worse than predicting no change. They are those of ideal, clean faces, and can be many times the measured ones, above all on diamond, SiC and nitrides.", "warnings": ["Nothing tests how far the two crystals would react in time, or whether this interface could be grown. Other faces, endings or oxygen contents can give very different values."], "caution": "Some of these results are doubtful; see the notes after them.", "substrate": {"formula": "HfO2", "space_group": "Pca2_1", "lattice_lengths_A": [5.223, 5.015, 5.037], "face": "(110)", "cells_in_the_ending": 1, "outer_planes_before_relaxing": "HfO₃, Hf at 0.4 Å, O at 0.9 Å, O at 1.3 Å", "on_the_relaxed_bare_face": "each element's outermost atom lies at a depth of 0.0 Å for O and 0.4 Å for Hf", "hse06_gap_eV": 6.04, "r2scan_rvv10_gap_without_spin_orbit_coupling_eV": 4.95, "spin_orbit_coupling_included": true, "bare_ionisation_energy_eV": 7.11, "bare_electron_affinity_eV": 1.07}, "film": {"formula": "AlB2", "space_group": "P6/mmm", "lattice_lengths_A": [2.988, 2.988, 3.265], "face": "(10-11)", "cells_in_the_ending": 1, "outer_planes_before_relaxing": "B, Al at 0.3 Å, B at 0.7 Å, B at 2.0 Å", "on_the_relaxed_bare_face": "each element's outermost atom lies at a depth of 0.0 Å for Al and 0.0 Å for B", "note": "The lattice lengths are the unstrained crystal's, and the bare levels the strained film's.", "bare_work_function_eV": 4.44}, "fit": "6 cells of AlB₂(10-11) on 2 of HfO₂(110), with [1-210] along [1-11], in 72.9 Å² and 228 atoms; the film is strained by −0.3% and −2.1% in the plane and +0.9% along its normal", "values": {"electron_barrier_eV": 1.54, "hole_barrier_eV": 4.5, "work_of_separation_J_per_m2": 1.8, "shortest_distance_across_A": 1.53, "interface_dipole_eV": 1.83}, "standard_errors": {}, "definitions": {"electron_barrier_eV": "The substrate's conduction edge less the Fermi level.", "hole_barrier_eV": "The Fermi level less the substrate's valence edge.", "work_of_separation_J_per_m2": "The energy to part the interface into two relaxed slabs, with the film still strained.", "shortest_distance_across_A": "The shortest distance between an atom of the substrate and one of the film.", "interface_dipole_eV": "How far joining raises the film's levels against the substrate's, from where a common vacuum level puts them."}, "search": ["the learned potential PET-MAD, with D3's dispersion, relaxed 64 placings of 2 pairs of endings, and has a work of separation of 2.29 J/m² for this one", "HfO₂ ends, before relaxing and in one cell of its face, in HfO₃, Hf at 0.4 Å, O at 0.9 Å, O at 1.3 Å", "AlB₂ ends, before relaxing and in one cell of its face, in B, Al at 0.3 Å, B at 0.7 Å, B at 2.0 Å"], "other_endings": ["in the same DFT with HfO₂ ending in O, Hf₂O at 0.6 Å, O₂ at 0.9 Å, HfO₃ at 2.4 Å, which ranks 0.24 J/m² behind: electron barrier 1.89 eV, hole barrier 4.15 eV, dipole +1.42 eV and work of separation 1.69 J/m², with a bare ionisation energy of 7.18 eV for HfO₂ and Al–O nearest across (its joined cell's furthest atom, of Al, moved 1.74 Å; less sure, for a rearranged joined cell and the start of a reaction or of mixing)"], "bonding": "shortest distance across 1.53 Å (B–O, the film's atom first); contacts within 1.17 times their covalent radii and 0.7 Å of both atoms' shortest: B–O 1.4 per nm² at 1.53 Å, Al–O 6.9 per nm² at 1.77–1.87 Å, B–Hf 8.2 per nm² at 2.44–3.02 Å, Al–Hf 2.7 per nm² at 2.76–2.93 Å", "structure": {"cell_A": [[5.037, 7.24, 0.0], [-5.037, 7.24, 0.0], [0.0, 0.0, 43.2]], "symbols": "O O O Hf Hf O O Hf Hf O O O O O O Hf Hf O O Hf Hf O O O O O O Hf Hf O O Hf Hf O O O O O O Hf Hf O O Hf Hf O O O O O O Hf Hf O O Hf Hf O O O O O O Hf Hf O O Hf Hf O O O O O O Hf Hf O O Hf Hf O O O O O O Hf Hf O O Hf Hf O O O O O O Hf Hf O O Hf Hf O O O O O O Hf Hf O O Hf Hf O O O B Al B B Al B B Al B B Al B B Al B B Al B B Al B B Al B B Al B B Al B B Al B B Al B B Al B B Al B B Al B B Al B B Al B B Al B B Al B B Al B B Al B B Al B B Al B B Al B B Al B B Al B B Al B B Al B B Al B B Al B B Al B B Al B B Al B B Al B B Al B B Al B", "substrate_atoms": 120, "positions_from_the_learned_potential_A": [[1.21, 3.31, 6.98], [-1.64, 7.71, 7.02], [-1.22, 10.48, 7.16], [0.03, 4.9, 7.43], [-0.06, 1.58, 7.46], [0.85, 6.81, 7.51], [3.27, 5.32, 8.32], [-2.51, 10.6, 8.74], [2.54, 7.16, 8.76], [-3.76, 8.91, 9.09], [0.75, 4.51, 9.19], [-1.22, 8.87, 9.19], [1.26, 6.79, 10.56], [-1.81, 11.18, 10.61], [3.78, 6.7, 10.7], [0.02, 1.24, 10.87], [-0.02, 5.04, 11.02], [0.7, 3.07, 11.47], [-1.82, 8.82, 11.91], [2.52, 6.87, 12.42], [-2.52, 10.62, 12.55], [1.26, 5.2, 12.69], [-4.34, 7.93, 12.77], [-1.26, 12.33, 12.8], [1.26, 3.04, 14.21], [-1.82, 7.43, 14.24], [-1.26, 10.16, 14.32], [0.0, 4.74, 14.46], [0.0, 1.25, 14.59], [0.69, 6.54, 15.1], [3.21, 5.05, 15.53], [-2.52, 10.35, 16.04], [2.52, 6.85, 16.16], [-3.78, 8.67, 16.31], [0.69, 4.16, 16.39], [-1.26, 8.56, 16.42], [1.26, 6.51, 17.83], [-1.82, 10.91, 17.86], [3.78, 6.39, 17.94], [0.0, 0.98, 18.08], [0.0, 4.72, 18.21], [0.7, 2.77, 18.74], [-1.77, 8.52, 19.23], [2.54, 6.57, 19.62], [-2.52, 10.35, 19.76], [1.26, 4.9, 19.96], [-4.34, 7.65, 20.08], [-1.26, 12.07, 20.05], [1.28, 2.71, 21.51], [3.28, 7.09, 21.52], [-1.26, 9.97, 21.5], [-0.03, 4.41, 21.69], [-0.01, 0.96, 21.91], [0.63, 6.19, 22.39], [3.17, 4.75, 22.85], [-2.6, 10.13, 23.3], [2.43, 6.6, 23.31], [-3.76, 8.31, 23.69], [0.39, 3.58, 23.62], [-1.25, 8.58, 23.59], [1.21, 10.55, 6.98], [3.4, 7.71, 7.02], [-1.22, 3.24, 7.16], [0.03, 12.14, 7.43], [-0.06, 8.82, 7.46], [-4.19, 6.81, 7.51], [-1.77, 5.32, 8.32], [2.53, 10.6, 8.74], [-2.5, 7.16, 8.76], [1.27, 8.91, 9.09], [0.75, 11.75, 9.19], [3.82, 8.87, 9.19], [-3.78, 6.79, 10.56], [-1.81, 3.94, 10.61], [-1.26, 6.7, 10.7], [0.02, 8.48, 10.87], [-0.02, 12.28, 11.02], [0.7, 10.31, 11.47], [3.21, 8.82, 11.91], [-2.52, 6.87, 12.42], [2.52, 10.62, 12.55], [1.26, 12.44, 12.69], [0.69, 7.93, 12.77], [-1.26, 5.09, 12.8], [1.26, 10.28, 14.21], [3.21, 7.43, 14.24], [-1.26, 2.92, 14.32], [0.0, 11.99, 14.46], [0.0, 8.49, 14.59], [-4.34, 6.54, 15.1], [-1.82, 5.05, 15.53], [2.52, 10.35, 16.04], [-2.52, 6.85, 16.16], [1.26, 8.67, 16.31], [0.69, 11.4, 16.39], [3.78, 8.56, 16.42], [-3.78, 6.51, 17.83], [-1.82, 3.67, 17.86], [-1.26, 6.39, 17.94], [0.0, 8.22, 18.08], [0.0, 11.96, 18.21], [0.69, 10.02, 18.75], [3.23, 8.52, 19.18], [-2.54, 6.58, 19.63], [2.51, 10.32, 19.77], [1.24, 12.18, 19.95], [0.76, 7.64, 20.01], [-1.27, 4.8, 20.05], [1.26, 10.11, 21.48], [-1.84, 7.16, 21.51], [-1.28, 2.57, 21.55], [-0.01, 11.72, 21.72], [-0.1, 8.27, 21.67], [-4.33, 6.26, 22.43], [-1.85, 4.75, 22.7], [2.52, 10.11, 23.31], [-2.53, 6.51, 23.34], [1.25, 8.4, 23.22], [0.76, 11.21, 23.73], [3.69, 8.3, 23.81], [-2.03, 10.48, 36.22], [0.16, 10.73, 36.09], [-1.69, 12.04, 35.69], [2.47, 5.41, 34.31], [-1.97, 10.42, 33.98], [0.34, 10.56, 33.66], [-0.55, 11.19, 32.31], [2.59, 5.3, 31.96], [-1.83, 10.29, 31.62], [2.35, 3.67, 30.26], [-0.39, 11.06, 29.91], [2.76, 5.17, 29.6], [-0.68, 9.46, 28.25], [-2.58, 10.74, 27.87], [-0.26, 10.95, 27.53], [-1.23, 11.6, 26.24], [0.15, 8.64, 24.67], [-2.58, 10.74, 25.68], [-0.35, 12.9, 36.22], [-3.19, 5.9, 36.09], [-0.01, 14.45, 35.69], [4.15, 7.83, 34.31], [-0.29, 12.83, 33.98], [-3.02, 5.73, 33.66], [-3.91, 6.36, 32.31], [4.26, 7.72, 31.96], [-0.15, 12.7, 31.62], [4.03, 6.08, 30.26], [-3.76, 6.24, 29.91], [4.43, 7.61, 29.6], [0.99, 11.88, 28.22], [-0.88, 13.21, 27.88], [-3.68, 6.16, 27.52], [-4.51, 6.71, 25.98], [0.9, 11.58, 25.49], [-0.92, 13.14, 25.59], [0.49, 6.86, 36.22], [2.68, 7.11, 36.09], [0.83, 8.42, 35.69], [-0.05, 9.04, 34.31], [0.55, 6.8, 33.98], [2.86, 6.94, 33.66], [1.97, 7.57, 32.31], [0.07, 8.93, 31.96], [0.69, 6.67, 31.62], [-0.17, 7.29, 30.26], [2.13, 7.45, 29.95], [0.21, 8.82, 29.59], [1.83, 5.81, 28.33], [-0.02, 7.21, 27.92], [2.29, 7.32, 27.68], [1.48, 7.89, 26.31], [2.03, 5.64, 26.08], [0.23, 6.91, 25.7], [-3.71, 8.07, 36.22], [-1.52, 8.32, 36.09], [-3.36, 9.62, 35.69], [0.79, 3.0, 34.31], [-3.65, 8.0, 33.98], [-1.34, 8.14, 33.66], [-2.23, 8.77, 32.31], [0.91, 2.89, 31.96], [-3.51, 7.87, 31.62], [0.67, 1.26, 30.26], [-2.08, 8.65, 29.92], [1.07, 2.76, 29.6], [-2.37, 7.03, 28.24], [-4.22, 8.37, 27.82], [-1.95, 8.55, 27.55], [-2.82, 9.14, 26.13], [-1.99, 6.87, 26.04], [-3.67, 8.0, 25.16], [2.17, 9.28, 36.22], [-0.68, 2.28, 36.09], [2.51, 10.83, 35.69], [1.63, 11.45, 34.31], [2.23, 9.21, 33.98], [-0.5, 2.11, 33.66], [-1.39, 2.74, 32.31], [1.75, 11.34, 31.96], [2.37, 9.08, 31.62], [1.51, 9.7, 30.26], [-1.23, 2.6, 29.91], [1.92, 11.22, 29.54], [3.58, 8.23, 28.24], [1.63, 9.59, 27.88], [-0.99, 2.45, 27.44], [-1.95, 3.13, 26.1], [3.68, 8.08, 25.64], [1.75, 9.46, 25.74], [-1.19, 4.45, 36.22], [1.0, 4.7, 36.09], [-0.85, 6.0, 35.69], [-1.73, 6.62, 34.31], [-1.13, 4.38, 33.98], [1.18, 4.52, 33.66], [0.29, 5.15, 32.31], [-1.61, 6.51, 31.96], [-0.99, 4.25, 31.62], [-1.85, 4.88, 30.26], [0.43, 5.02, 29.96], [-1.48, 6.4, 29.59], [0.17, 3.37, 28.28], [-1.74, 4.73, 27.88], [0.54, 4.9, 27.69], [-0.31, 5.5, 26.33], [0.31, 3.69, 25.38], [-1.71, 4.75, 25.63]], "relaxed_positions_A": [[1.21, 3.31, 6.98], [-1.64, 7.71, 7.02], [-1.22, 10.48, 7.16], [0.03, 4.9, 7.43], [-0.06, 1.58, 7.46], [0.85, 6.81, 7.51], [3.27, 5.32, 8.32], [-2.51, 10.6, 8.74], [2.54, 7.16, 8.76], [-3.76, 8.91, 9.09], [0.75, 4.51, 9.19], [-1.22, 8.87, 9.19], [1.26, 6.79, 10.56], [-1.81, 11.18, 10.61], [3.78, 6.7, 10.7], [0.02, 1.24, 10.87], [-0.02, 5.04, 11.02], [0.7, 3.07, 11.47], [-1.82, 8.82, 11.91], [2.52, 6.87, 12.42], [-2.52, 10.62, 12.55], [1.26, 5.2, 12.69], [-4.34, 7.93, 12.77], [-1.26, 12.33, 12.8], [1.26, 3.04, 14.21], [-1.82, 7.43, 14.24], [-1.26, 10.16, 14.32], [0.0, 4.74, 14.46], [0.0, 1.25, 14.59], [0.69, 6.54, 15.1], [3.21, 5.05, 15.53], [-2.52, 10.35, 16.04], [2.52, 6.85, 16.16], [-3.78, 8.67, 16.31], [0.69, 4.16, 16.39], [-1.26, 8.56, 16.42], [1.26, 6.51, 17.83], [-1.82, 10.91, 17.86], [3.78, 6.39, 17.94], [0.0, 0.98, 18.08], [0.0, 4.72, 18.21], [0.69, 2.77, 18.72], [-1.8, 8.52, 19.18], [2.55, 6.58, 19.65], [-2.52, 10.35, 19.78], [1.26, 4.9, 19.93], [-4.37, 7.64, 20.05], [-1.26, 12.07, 20.04], [1.28, 2.69, 21.48], [3.26, 7.1, 21.51], [-1.26, 9.95, 21.46], [-0.05, 4.41, 21.7], [-0.01, 0.97, 21.94], [0.62, 6.19, 22.36], [3.16, 4.75, 22.81], [-2.58, 10.11, 23.29], [2.43, 6.59, 23.32], [-3.77, 8.32, 23.7], [0.39, 3.56, 23.58], [-1.23, 8.55, 23.56], [1.21, 10.55, 6.98], [3.4, 7.71, 7.02], [-1.22, 3.24, 7.16], [0.03, 12.14, 7.43], [-0.06, 8.82, 7.46], [-4.19, 6.81, 7.51], [-1.77, 5.32, 8.32], [2.53, 10.6, 8.74], [-2.5, 7.16, 8.76], [1.27, 8.91, 9.09], [0.75, 11.75, 9.19], [3.82, 8.87, 9.19], [-3.78, 6.79, 10.56], [-1.81, 3.94, 10.61], [-1.26, 6.7, 10.7], [0.02, 8.48, 10.87], [-0.02, 12.28, 11.02], [0.7, 10.31, 11.47], [3.21, 8.82, 11.91], [-2.52, 6.87, 12.42], [2.52, 10.62, 12.55], [1.26, 12.44, 12.69], [0.69, 7.93, 12.77], [-1.26, 5.09, 12.8], [1.26, 10.28, 14.21], [3.21, 7.43, 14.24], [-1.26, 2.92, 14.32], [0.0, 11.99, 14.46], [0.0, 8.49, 14.59], [-4.34, 6.54, 15.1], [-1.82, 5.05, 15.53], [2.52, 10.35, 16.04], [-2.52, 6.85, 16.16], [1.26, 8.67, 16.31], [0.69, 11.4, 16.39], [3.78, 8.56, 16.42], [-3.78, 6.51, 17.83], [-1.82, 3.67, 17.86], [-1.26, 6.39, 17.94], [0.0, 8.22, 18.08], [0.0, 11.96, 18.21], [0.68, 10.02, 18.73], [3.19, 8.52, 19.14], [-2.55, 6.58, 19.66], [2.51, 10.32, 19.8], [1.25, 12.17, 19.93], [0.73, 7.62, 19.99], [-1.26, 4.79, 20.03], [1.25, 10.08, 21.45], [-1.86, 7.15, 21.5], [-1.3, 2.55, 21.54], [-0.01, 11.72, 21.73], [-0.08, 8.26, 21.69], [-4.34, 6.27, 22.4], [-1.88, 4.73, 22.63], [2.52, 10.12, 23.36], [-2.55, 6.5, 23.36], [1.26, 8.4, 23.22], [0.76, 11.21, 23.68], [3.71, 8.27, 23.8], [-1.99, 10.44, 36.29], [0.21, 10.68, 36.17], [-1.64, 11.99, 35.77], [2.52, 5.37, 34.39], [-1.93, 10.37, 34.06], [0.39, 10.51, 33.73], [-0.51, 11.14, 32.39], [2.63, 5.26, 32.04], [-1.78, 10.24, 31.7], [2.39, 3.62, 30.34], [-0.37, 11.03, 29.96], [2.79, 5.13, 29.67], [-0.64, 9.4, 28.3], [-2.56, 10.67, 27.85], [-0.24, 10.92, 27.6], [-1.2, 11.56, 26.3], [0.15, 8.59, 24.69], [-2.55, 10.68, 25.67], [-0.31, 12.85, 36.29], [-3.15, 5.86, 36.17], [0.04, 14.4, 35.77], [4.19, 7.78, 34.39], [-0.25, 12.79, 34.06], [-2.97, 5.68, 33.73], [-3.86, 6.31, 32.39], [4.31, 7.67, 32.04], [-0.11, 12.65, 31.7], [4.07, 6.04, 30.34], [-3.73, 6.21, 29.97], [4.47, 7.56, 29.67], [1.02, 11.84, 28.28], [-0.84, 13.18, 27.9], [-3.63, 6.12, 27.55], [-4.48, 6.67, 26.02], [0.85, 11.5, 25.49], [-0.87, 13.08, 25.61], [0.53, 6.82, 36.29], [2.73, 7.06, 36.17], [0.88, 8.37, 35.77], [-0.0, 8.99, 34.39], [0.59, 6.75, 34.06], [2.9, 6.89, 33.73], [2.01, 7.52, 32.39], [0.11, 8.88, 32.04], [0.73, 6.62, 31.7], [-0.13, 7.25, 30.34], [2.16, 7.41, 29.99], [0.25, 8.78, 29.67], [1.88, 5.75, 28.36], [0.03, 7.17, 27.93], [2.33, 7.27, 27.71], [1.49, 7.87, 26.35], [2.05, 5.61, 26.05], [0.27, 6.87, 25.69], [-3.67, 8.02, 36.29], [-1.47, 8.27, 36.17], [-3.32, 9.58, 35.77], [0.84, 2.96, 34.39], [-3.61, 7.96, 34.06], [-1.29, 8.1, 33.73], [-2.18, 8.73, 32.39], [0.95, 2.85, 32.04], [-3.46, 7.83, 31.7], [0.71, 1.21, 30.34], [-2.05, 8.61, 29.96], [1.11, 2.72, 29.68], [-2.33, 6.98, 28.3], [-4.22, 8.33, 27.8], [-1.89, 8.49, 27.58], [-2.76, 9.09, 26.16], [-1.95, 6.87, 26.02], [-3.65, 7.97, 25.18], [2.21, 9.23, 36.29], [-0.63, 2.24, 36.17], [2.56, 10.78, 35.77], [1.68, 11.4, 34.39], [2.27, 9.17, 34.06], [-0.45, 2.06, 33.73], [-1.35, 2.69, 32.39], [1.79, 11.29, 32.04], [2.41, 9.03, 31.7], [1.55, 9.66, 30.34], [-1.19, 2.56, 29.95], [1.94, 11.19, 29.63], [3.6, 8.17, 28.32], [1.64, 9.57, 27.87], [-1.0, 2.43, 27.55], [-1.93, 3.09, 26.15], [3.71, 8.06, 25.67], [1.76, 9.42, 25.73], [-1.15, 4.4, 36.29], [1.05, 4.65, 36.17], [-0.8, 5.96, 35.77], [-1.68, 6.58, 34.39], [-1.09, 4.34, 34.06], [1.23, 4.48, 33.73], [0.33, 5.11, 32.39], [-1.57, 6.47, 32.04], [-0.94, 4.21, 31.7], [-1.81, 4.83, 30.34], [0.47, 4.97, 29.99], [-1.43, 6.35, 29.65], [0.23, 3.31, 28.33], [-1.72, 4.67, 27.87], [0.58, 4.84, 27.71], [-0.3, 5.46, 26.36], [0.31, 3.67, 25.35], [-1.69, 4.7, 25.62]], "largest_force_eV_per_A": 0.04}, "notes_on_the_results": {"warnings": ["The joined cell has rearranged, moving an atom of Al in AlB₂ by 1.5 Å, and another search could end elsewhere.", "The crystals have begun to react or mix, and the values include that. These atoms have lost at least half of their shortest bonds to their own crystal, and are bonded to the other: 1 Al of AlB₂ (from B to O)."]}, "run_times": ["structure search with the learned potential PET-MAD and D3 (228 atoms): 1,005 s on 16 vCPUs (AMD EPYC).", "r²SCAN+rVV10 potentials and edges of a bulk crystal in our DFT code (12 atoms): 10 s on 16 vCPUs (Intel Xeon).", "HSE06 band edges of a bulk crystal in our DFT code (12 atoms): 11 s on 16 vCPUs (AMD EPYC).", "r²SCAN+rVV10 relaxation of a slab in our DFT code, 5 runs (108 to 228 atoms): 102 to 1,118 s each on 16 vCPUs (AMD EPYC, Intel Xeon).", "r²SCAN+rVV10 single point of a slab in our DFT code, 5 runs (108 to 228 atoms): 55 to 608 s each on 16 vCPUs (Intel Xeon)."]}